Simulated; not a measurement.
{"subject": "a clean grain boundary", "material": "WSi2 (C11b)", "boundary": "(103)[010] symmetric tilt boundary", "method": "Plane-wave PAW DFT in our DFT code, at 0 K, without vibrations or spin–orbit coupling. The cell is a periodic bicrystal of 42 atoms, with two equivalent boundaries about 14 Å apart. r²SCAN relaxed its atoms (to 0.01 eV/Å, from a shaken start in place of the program's test for saddles) and its third vector, with the other two held at r²SCAN's bulk lattice. The boundary's energy is the bicrystal's excess over the perfect crystal, on the same k-points in the plane. The work of separation is the energy to part one boundary into two faces in the same repeat, so it has no plastic work and no larger reconstruction. The faces are as the cut leaves them, and may keep part of the boundary. r²SCAN relaxed the faces on a coarser mesh, and their energy is on the bicrystal's. The values in PBEsol and RPBE are single points on r²SCAN's structures, scaled evenly to each method's own bulk volume. The bicrystal's mesh has 168 k-points, a Gaussian smearing of 0.15 eV is extrapolated to none, and the smooth cutoff's middle is 450 eV in r²SCAN, 450 eV in PBEsol and 450 eV in RPBE. The search for lower electronic states was on for these energies.", "search": "Potentials only proposed the structures. 1,704 trials, many with annealing, varied the grains' slide and the boundary's number of atoms, in repeats of up to 5 coincidence cells, at the crystal's own composition. Most ran on the learned potential NEP89, and the learned potential PET-MAD ranked the best. The first two searches, which were independent, ended on the same energy. No other form came close on the potential, and r²SCAN relaxed this one. The cut is the weakest that the potential found among 23 flat and wavy ones.", "lab_check": "Our energies of conducting compounds' boundaries have no lab check, as we found no usable measurement.", "our_tests": "These are of samples from all our crystals. Of 62 boundaries searched again, about three times as long and from other seeds, 4 fell by 3 to 5% in energy and no other by over 1%. In 30, grains 1.7 times as thick changed the energy by 1.3% on average (at most 6.5%), and the excess volume by 0.03 Å (10% of its mean). Relaxing 13 again, with no symmetry and the program's own tolerances and test for saddles, left 12 within 0.5%, while one grain of the other transformed. On six, VASP's r²SCAN was within 3% of our DFT code's in the work of separation, and in the energy within 4%, or 0.003 J/m² for a twin of 0.02.", "doubts": ["Its work of separation is an upper bound, as a larger repeat or a further search may find a weaker cut."], "geometry": {"relation": "The upper grain is the lower one turned by 180° about the boundary's normal.", "disorientation_deg": 78, "lower_grain's_directions": {"x": "[010]", "y": "[-301]"}, "r²SCAN_lattice_constants_A": [3.212, 3.212, 7.804], "in_series": ["symmetric tilt about [010], at 78° (the tilt angle, which is 0° on (001))", "twins by 180° about the boundary's normal"]}, "boundary_energy_J_m2": {"r²SCAN": 0.89, "PBEsol": 0.827, "RPBE": 0.787}, "work_of_separation_J_m2": {"r²SCAN": 4.23, "PBEsol": 4.49, "RPBE": 3.61}, "agreement": "The methods agree on the sign of the boundary's energy, and span 12% of r²SCAN's value. The methods agree on the sign of the work of separation, and span 21% of r²SCAN's value.", "r²SCAN_form": {"about": "A bond joins unlike atoms within 3.27 Å, so any between like atoms go uncounted. An atom is disturbed if its nearest shells, of twelve or more atoms, lie, as a root mean square, over a tenth of the shortest bond from their places in either grain. A hole's radius is the distance from its middle to the nearest nucleus. Counts are for one boundary.", "excess_volume_A3_per_A2": 0.02, "repeat_in_coincidence_cells": 1, "repeat's_area_A2": 19.9, "the_boundary's_plane_is": "a mirror", "disturbed_atoms_per_nm2": 15.1, "net_bonds_missing_per_nm2": 0.0, "bonds_cut_in_separation_per_nm2": 30.1, "shortest_distances_A": {"bicrystal": {"Si–Si": 2.58, "Si–W": 2.58, "W–W": 3.2}, "bulk": {"Si–Si": 2.58, "Si–W": 2.61, "W–W": 3.21}}, "roomiest_hole's_radius_A": {"bicrystal": 1.75, "bulk": 1.74}}, "r²SCAN_sites": {"about": "The 3 most disturbed of the boundary's unlike sites, and then the bulk's.", "columns": ["element", "height_over_the_boundary_A", "in_each_repeat", "bonds", "shortest_bond_A", "mean_bond_A", "voronoi_volume_A3", "bader_charge_e"], "rows": [["Si", 0.0, 1, 6, 2.58, 2.62, 13.5, -0.09], ["Si", 0.0, 1, 4, 2.6, 2.62, 13.6, -0.1], ["W", 0.0, 1, 10, 2.58, 2.61, 13.3, 0.06], ["W", "bulk", null, 10, 2.61, 2.61, 13.4, 0.1], ["Si", "bulk", null, 5, 2.61, 2.61, 13.4, -0.05]]}, "r²SCAN_structure": {"about": "The relaxed bicrystal, in Cartesian Å. One boundary lies at z = 14.17, and the other at about 0.", "cell": [[3.212, 0.0, 0.0], [-1.606, 6.199, 0.0], [0.0, 0.0, 28.349]], "atoms": ["Si 0.00 0.50 0.00", "W 1.61 2.52 0.00", "Si 0.00 4.56 0.00", "Si 1.61 4.17 2.03", "Si 0.00 2.09 2.03", "W 1.61 0.03 2.04", "Si 1.61 5.80 4.05", "W 0.00 3.74 4.05", "Si 1.61 1.68 4.06", "Si 1.61 3.31 6.06", "W 0.00 1.25 6.08", "Si 0.00 5.39 6.09", "Si 1.61 0.81 8.09", "W 1.61 4.95 8.10", "Si 0.00 2.89 8.11", "Si 0.00 4.52 10.11", "W 1.61 2.46 10.12", "Si 0.00 0.40 10.13", "W 0.00 6.17 12.14", "Si 1.61 4.11 12.15", "Si 0.00 2.03 12.15", "Si 1.61 5.70 14.17", "W 0.00 3.68 14.17", "Si 1.61 1.64 14.17", "Si 0.00 2.03 16.20", "Si 1.61 4.11 16.20", "W 0.00 6.17 16.21", "Si 0.00 0.40 18.22", "W 1.61 2.46 18.23", "Si 0.00 4.52 18.24", "Si 0.00 2.89 20.24", "W 1.61 4.95 20.25", "Si 1.61 0.81 20.26", "Si 0.00 5.39 22.26", "W 0.00 1.25 22.27", "Si 1.61 3.31 22.28", "Si 1.61 1.68 24.29", "W 0.00 3.74 24.30", "Si 1.61 5.80 24.30", "W 1.61 0.03 26.31", "Si 0.00 2.09 26.32", "Si 1.61 4.17 26.32"]}, "run_times": ["search for the boundary's low forms, on the learned potential NEP89 (in LAMMPS) and the learned potential PET-MAD, 2 runs: 409 to 470 s each on 16 vCPUs (AMD EPYC, Intel Xeon).", "r²SCAN relaxation of the bulk, in our DFT code (3 atoms): 136 s on 16 vCPUs (AMD EPYC).", "r²SCAN relaxation of one form of the boundary, with single points of it and of the perfect crystal, in our DFT code (42 atoms): 73 s on 16 vCPUs (AMD EPYC).", "choice of the supercell (210 atoms): 2 s on 16 vCPUs (AMD EPYC).", "r²SCAN relaxation of the boundary's supercell, in our DFT code, 2 runs (210 atoms): 42 to 226 s each on 16 vCPUs (AMD EPYC).", "search for the weakest cut, on the learned potential PET-MAD (42 atoms): 38 s on 16 vCPUs (AMD EPYC).", "r²SCAN relaxation and single point of the cleaved cell, in our DFT code (42 atoms): 225 s on 16 vCPUs (AMD EPYC).", "r²SCAN single points of the bicrystal and the perfect crystal, in our DFT code (21 atoms): 290 s on 16 vCPUs (AMD EPYC).", "PBEsol relaxation of the bulk, in our DFT code (3 atoms): 106 s on 16 vCPUs (AMD EPYC).", "PBEsol single points of the bicrystal and the perfect crystal, in our DFT code (21 atoms): 127 s on 16 vCPUs (AMD EPYC).", "PBEsol single point of the cleaved cell, in our DFT code (42 atoms): 88 s on 16 vCPUs (AMD EPYC).", "RPBE relaxation of the bulk, in our DFT code (3 atoms): 105 s on 16 vCPUs (AMD EPYC).", "RPBE single points of the bicrystal and the perfect crystal, in our DFT code (21 atoms): 148 s on 16 vCPUs (AMD EPYC).", "RPBE single point of the cleaved cell, in our DFT code (42 atoms): 95 s on 16 vCPUs (AMD EPYC)."]}